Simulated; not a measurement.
{"property": "migration barrier, by several methods", "host": "AlAs", "host_structure": "zinc-blende", "defect": "interstitial Mg", "charge": 2, "unpaired_electrons": 0, "definition": "The highest point of the lowest path that was found on which the guest can travel without end in at least one direction, counted from the defect's lowest form (a form is a relaxed local minimum), at a fixed charge and spin. As for diffusion in equilibrium, the path needn't pass through that form, though a guest that starts there has to get out of it first. The guest may take a host atom's site while that atom stays beside it (within 3.3 Å for the lowest form, unless the path has a lower one, and about 4.7 Å on the way, or 0.3 Å more in the larger cell). It leaves out the energy to form the defect, and any trapping at others. That path is r²SCAN's, for travel in all three dimensions. Only this charge was tried. It needn't be the stable one at a given Fermi level.", "in_every_method": "The structures are r²SCAN's, in fixed supercells on the host's r²SCAN lattice, and the other methods' values are at those. A method shares the doubts of those that it builds on. There is no zero-point, thermal or spin–orbit term, and the two functionals have no added dispersion term. The values are for supercells with no spin polarisation, and a state with opposite moments on two parts of the defect can be lower. A charged cell has a uniform background, and no correction, which would nearly cancel in a barrier.", "check_against_measurements": "The measured barriers were of guests and vacancies, mostly in silicon, all under 2.1 eV, and none of a halogen. RPA+ and CCSD(T) came no nearer than r²SCAN. The search can miss a lower form or path, which no later method would mend, and a measured barrier can include trapping or be along a harder direction.", "methods": [{"method": "r²SCAN", "program": "dft", "how": "Plane-wave PAW DFT, on the host's r²SCAN lattice, with the supercell fixed and all atoms free. Forms were relaxed from many starts and joined by climbing-image elastic bands, in r²SCAN at 420 eV, in 64 sites with 2×2×2 k-points. The search then went on from its low forms and hops in 216 sites with one mean-value k-point. In all it took 47 relaxations and 14 bands in r²SCAN. r²SCAN's barrier is from single points on the deciding structures, at 520 eV with 2×2×2 k-points. Those runs were made earlier, and aren't among the times below.", "known_error": "It missed 20 measured barriers in covalent semiconductors by 0.11 eV on average (at worst 0.75 too low).", "barrier_eV": 1.07}, {"method": "HSE06", "program": "dft", "how": "r²SCAN's value, plus the change from r²SCAN to HSE06 in self-consistent single points, in 64 sites at 520 eV with 2×2×2 k-points.", "known_error": "It missed 20 measured barriers in covalent semiconductors by 0.14 eV on average (at worst 0.76 too low).", "barrier_eV": 1.04}, {"method": "RPA+ on r²SCAN's orbitals", "program": "dft", "how": "r²SCAN's value, plus the change from r²SCAN to exact exchange with random-phase correlation and a local short-range correction, evaluated once on r²SCAN's orbitals. That is for the whole cell of 64 sites at 500 eV, without the cores' correlation, at the one k-point (½, ½, 0).", "known_error": "It missed 19 measured barriers in covalent semiconductors by 0.11 eV on average (at worst 0.78 too low). Another k-point moved its change by up to 0.24 eV in a test with a small gap, and by 0.03 or less in four others.", "barrier_eV": 1.06, "each_run_with_its_scf": ["14.1 minutes on 32 vCPUs, with 19 GiB", "14.7 minutes on 32 vCPUs, with 19 GiB"]}, {"method": "RPA+ on HSE06's orbitals", "program": "dft", "how": "HSE06's value, plus the change from HSE06 to exact exchange with random-phase correlation and a local short-range correction, evaluated once on HSE06's orbitals. That is for the whole cell of 64 sites at 500 eV, without the cores' correlation, at the one k-point (½, ½, 0).", "known_error": "It missed 20 measured barriers in covalent semiconductors by 0.11 eV on average (at worst 0.77 too low). Other k-points moved its change by up to 0.05 eV in five hops in Si and Ge.", "barrier_eV": 1.06, "each_run_with_its_scf": ["20.1 minutes on 32 vCPUs, with 25 GiB", "18.1 minutes on 32 vCPUs, with 25 GiB"]}, {"method": "CCSD(T) embedded in RPA+", "program": "dft", "how": "The value in RPA+ on HSE06's orbitals, plus the change when coupled cluster with singles, doubles and perturbative triples replaces it for 80 electrons on and around 1 Mg, 4 As and 3 Al, in the same cell and at the same k-point. It keeps about 8 to 11 virtual natural orbitals for each occupied one, with an MP2 correction for more. The rest of the crystal stays in RPA+.", "known_error": "It missed 20 measured barriers in covalent semiconductors by 0.11 eV on average (at worst 0.73 too low). A larger region or more virtual orbitals moved it by up to 0.03 eV in five simple closed-shell hops.", "barrier_eV": 1.08, "each_run_with_its_scf_and_rpa": ["73.1 minutes on 60 vCPUs, with 53 GiB", "51.6 minutes on 60 vCPUs, with 53 GiB"]}], "warnings_in_those_runs": {"correlation_precision": "With these settings, the correlated method runs partly below double precision."}, "structures": {"about": "r²SCAN's places in the smaller cell, in Å, of the atoms near the change, at the minimum and then at the saddle, where like atoms are paired by nearness. The saddle needn't lie beside the minimum, so the arrows needn't show a single hop, and an atom's periodic image may be nearer to the guest than the place that is shown. A star marks CCSD(T)'s region.", "unit_cell_ang": [[5.678, 0.0, 0.0], [0.0, 5.678, 0.0], [0.0, 0.0, 5.678]], "supercell_ang": [[0.0, -11.356, 0.0], [-11.356, 0.0, 0.0], [0.0, 0.0, -11.356]], "atoms": ["Mg* 0.00 0.00 0.00 → -0.73 0.73 0.73", "As* -1.45 1.45 -1.45 → -1.47 1.47 -1.50", "As* -1.45 -1.45 1.45 → -1.47 -1.50 1.47", "As* 1.45 1.45 1.45 → 1.50 1.47 1.47", "As* 1.45 -1.45 -1.45 → 1.39 -1.39 -1.39", "Al* -2.96 0.00 0.00 → -3.10 -0.10 -0.10", "Al* 0.00 2.96 0.00 → 0.10 3.10 -0.10", "Al* 0.00 0.00 2.96 → 0.10 -0.10 3.10", "Al 0.00 -2.96 0.00 → 0.01 -2.87 -0.01", "Al 0.00 0.00 -2.97 → 0.01 -0.01 -2.87", "Al 2.97 0.00 0.00 → 2.87 -0.01 -0.01"]}, "run_times": ["r²SCAN single point, in the DFT code, 2 runs (65 atoms): 27 to 28 s each on 16 vCPUs (AMD EPYC).", "HSE06 single point, in the DFT code, 2 runs (65 atoms): 144 to 152 s each on 16 vCPUs (AMD EPYC).", "RPA+ single point on r²SCAN's orbitals, in the DFT code, 2 runs (65 atoms): 847 to 880 s each on 32 vCPUs (AMD EPYC).", "RPA+ single point on HSE06's orbitals, in the DFT code, 2 runs (65 atoms): 1,089 to 1,205 s each on 32 vCPUs (AMD EPYC).", "CCSD(T) within RPA+ single point on HSE06's orbitals, in the DFT code, 2 runs (65 atoms): 3,097 to 4,388 s each on 60 vCPUs (AMD EPYC, Intel Xeon)."]}